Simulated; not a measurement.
{"material": "I4/mcm Ba₃SiO₅(112) on F-43m AlSb(110)", "family": "junctions of semiconductors and insulators", "design": {"substrate": "AlSb", "film": "Ba3SiO5", "fit": 1}, "method": "One abrupt interface between two stoichiometric slabs in vacuum, at 0 K, with the film strained to the substrate. Indices are on the axes of each space group's standard setting. Each crystal was relaxed beforehand in r²SCAN+rVV10 in VASP. The learned potential PET-MAD ranked its faces and endings, and with D3 chose the arrangement, and but for magnetic metals and some other magnets set the film's thinning and inner displacements and each slab's far face, which DFT holds as they are. r²SCAN+rVV10 in our DFT code (PAW, 480 eV, dipole correction) relaxed up to 6 Å on each side of the interface, and the same atoms of each slab alone, for up to three pairs of endings. The values are those of the pair with the highest work of separation less the cost of its two cuts, which is the potential's less what the bare slabs gain in DFT. Band edges are those of the unstrained bulk crystals in HSE06, plus any spin–orbit shift from r²SCAN in VASP, lined up by the atoms' potentials in each slab's middle, and followed to the interface along any field there.", "check_against_measurements": {"summary": "The valence offsets were compared with published measurements on 103 pairs, whatever face was measured, and the conduction offsets on 40, many of them derived from measured gaps. They were 0.91 and 0.93 eV off (root mean square). Half of the valence offsets were within 0.38 eV, but 19 missed by over 1 eV, and the worst by 3.9 eV. Sorted afterwards, those with a face that is said to be made neutral by a partly filled plane, or with a warning of a field, did no better than predicting no change, and those with a gap of over 6 eV were about 1.2 eV off. The work and the dipole are unchecked. About a fifth of the library was added after this comparison: most of its magnets, ordered alloys and semimetals, every crystal of over 24 atoms, and those with Pr, Nd or a noble gas.", "properties": {"valence offset": {"bar": "missed, with a mean error in a change of 0.92 eV, against a bar of 0.35 and 1.76 for predicting no change", "least_change_taken_as_resolved": "0.95 eV"}, "conduction offset": {"bar": "missed, with a mean error in a change of 0.70 eV, against a bar of 0.35 and 1.42 for predicting no change", "least_change_taken_as_resolved": "0.95 eV"}}}, "known_limit": "Our DFT code often warns that a k-mesh, which is shifted off Γ, lacks the crystal's symmetry. For 107 bulk crystals with that warning, the HSE06 gaps were within 0.1 eV of VASP's. Its effect on the slabs is untested.", "warnings": ["Nothing tests how far the two crystals would react in time, or whether this interface could be grown. Other faces, endings or oxygen contents can give very different values."], "caution": "Some of these results are doubtful; see the notes after them.", "substrate": {"formula": "AlSb", "space_group": "F-43m", "lattice_lengths_A": [6.165, 6.165, 6.165], "face": "(110)", "cells_in_the_ending": 1, "outer_planes_before_relaxing": "AlSb, AlSb at 2.2 Å", "on_the_relaxed_bare_face": "each element's outermost atom lies at a depth of 0.0 Å for Sb and 0.8 Å for Al", "hse06_gap_eV": 1.55, "r2scan_rvv10_gap_without_spin_orbit_coupling_eV": 1.45, "spin_orbit_coupling_included": true, "bare_ionisation_energy_eV": 5.07, "bare_electron_affinity_eV": 3.51}, "film": {"formula": "Ba3SiO5", "space_group": "I4/mcm", "lattice_lengths_A": [7.252, 7.252, 11.241], "face": "(112)", "cells_in_the_ending": 1, "outer_planes_before_relaxing": "Ba₂O, BaO₂ at 1.3 Å, O at 1.6 Å, Si₂O₂ at 1.9 Å (the cut goes through a plane of Ba₄O₂, and leaves it partly filled, with Ba₂O)", "on_the_relaxed_bare_face": "each element's outermost atom lies at a depth of 0.0 Å for Ba, 0.1 Å for O and 1.6 Å for Si", "note": "The lattice lengths are the unstrained crystal's, and the bare levels the strained film's.", "hse06_gap_eV": 4.94, "r2scan_rvv10_gap_without_spin_orbit_coupling_eV": 3.93, "spin_orbit_coupling_included": true, "bare_ionisation_energy_eV": 3.38, "bare_electron_affinity_eV": -1.56}, "fit": "1 cell of Ba₃SiO₅(112) on 3 of AlSb(110), with [11-1] along [1-1-2], in 80.6 Å² and 156 atoms; the film is strained by +4.1% and −0.8% in the plane and −0.9% along its normal", "values": {"valence_offset_eV": -0.53, "conduction_offset_eV": 2.85, "work_of_separation_J_per_m2": 0.79, "shortest_distance_across_A": 1.75, "interface_dipole_eV": -2.22, "alignment": "straddling (type I), with the lower conduction edge in AlSb and the higher valence edge in AlSb"}, "standard_errors": {}, "definitions": {"valence_offset_eV": "The film's valence edge less the substrate's.", "conduction_offset_eV": "The film's conduction edge less the substrate's.", "work_of_separation_J_per_m2": "The energy to part the interface into two relaxed slabs, with the film still strained.", "shortest_distance_across_A": "The shortest distance between an atom of the substrate and one of the film.", "interface_dipole_eV": "How far joining raises the film's levels against the substrate's, from where a common vacuum level puts them."}, "search": ["the learned potential PET-MAD, with D3's dispersion, relaxed 32 placings, and has a work of separation of 0.82 J/m² for this one", "AlSb ends, before relaxing and in one cell of its face, in AlSb, AlSb at 2.2 Å", "Ba₃SiO₅ ends, before relaxing and in one cell of its face, in Ba₂O, BaO₂ at 1.3 Å, O at 1.6 Å, Si₂O₂ at 1.9 Å (the cut goes through a plane of Ba₄O₂, and leaves it partly filled, with Ba₂O)"], "other_endings": [], "bonding": "shortest distance across 1.75 Å (O–Al, the film's atom first); contacts within 1.17 times their covalent radii and 0.7 Å of both atoms' shortest: O–Al 1.2 per nm² at 1.75 Å, Ba–Sb 7.4 per nm² at 3.52–3.92 Å, Ba–Al 2.5 per nm² at 3.55–3.90 Å", "structure": {"cell_A": [[4.359, 6.165, 0.0], [-8.719, 6.165, 0.0], [0.0, 0.0, 56.0]], "symbols": "Al Sb Al Sb Al Sb Al Sb Al Sb Al Sb Al Sb Al Sb Al Sb Al Sb Al Sb Al Sb Al Sb Al Sb Al Sb Al Sb Al Sb Al Sb Al Sb Al Sb Al Sb Al Sb Al Sb Al Sb Al Sb Al Sb Al Sb Al Sb Al Sb Al Sb Al Sb Al Sb Al Sb Ba Ba O O O Ba O Si Si O O O Ba O O O Ba Ba Ba Ba O O O Ba O Si Si O O O Ba O O O Ba Ba Ba Ba O O O Ba O Si Si O O O Ba O O O Ba Ba Ba Ba O O O Ba O Si Si O O O Ba O O O Ba Ba Ba Ba O O O Ba O Si Si O O O Ba O O O Ba Ba", "substrate_atoms": 66, "positions_from_the_learned_potential_A": [[-4.37, 6.65, 7.78], [-2.18, 7.9, 6.97], [-2.18, 9.22, 9.29], [-4.36, 10.77, 9.43], [-4.36, 6.19, 11.59], [-2.18, 7.74, 11.55], [-2.18, 9.25, 13.75], [-4.36, 10.79, 13.75], [-4.36, 6.17, 15.93], [-2.18, 7.71, 15.93], [-2.18, 9.25, 18.11], [-4.36, 10.79, 18.11], [-4.36, 6.17, 20.29], [-2.18, 7.71, 20.29], [-2.18, 9.25, 22.47], [-4.36, 10.79, 22.47], [-4.37, 6.13, 24.71], [-2.19, 7.7, 24.65], [-2.15, 9.2, 26.86], [-4.32, 10.77, 26.78], [-4.46, 6.27, 29.22], [-2.18, 7.75, 29.1], [-0.01, 0.49, 7.78], [-6.54, 7.9, 6.97], [-6.54, 9.22, 9.29], [0.0, 4.61, 9.43], [-0.0, 0.02, 11.59], [-6.54, 7.74, 11.55], [-6.54, 9.25, 13.75], [0.0, 4.62, 13.75], [0.0, 0.0, 15.93], [-6.54, 7.71, 15.93], [-6.54, 9.25, 18.11], [0.0, 4.62, 18.11], [-8.72, 6.17, 20.29], [-6.54, 7.71, 20.29], [2.18, 3.08, 22.47], [0.0, 4.62, 22.47], [0.02, 0.03, 24.61], [-6.51, 7.73, 24.66], [-6.49, 9.19, 26.91], [-0.01, 4.5, 26.73], [0.1, 0.72, 28.11], [-6.55, 8.02, 29.28], [-0.01, 6.65, 7.78], [-2.18, 1.73, 6.97], [-2.18, 3.06, 9.29], [-4.36, 4.61, 9.43], [-0.0, 6.19, 11.59], [-2.18, 1.57, 11.55], [-2.18, 3.08, 13.75], [-4.36, 4.62, 13.75], [0.0, 6.17, 15.93], [-2.18, 1.54, 15.93], [-2.18, 3.08, 18.11], [-4.36, 4.62, 18.11], [0.0, 6.17, 20.29], [-2.18, 1.54, 20.29], [-2.18, 3.08, 22.47], [-4.36, 4.62, 22.47], [-0.01, 6.16, 24.62], [2.16, 7.7, 24.62], [-2.3, 3.09, 26.79], [-4.42, 4.68, 26.97], [-0.02, 6.67, 28.15], [-2.19, 1.61, 29.0], [-2.26, 3.6, 48.87], [-5.55, 9.31, 49.03], [0.24, 2.73, 48.89], [-2.17, 6.0, 47.74], [-4.31, 7.52, 48.01], [-1.73, 8.74, 47.93], [-4.55, 4.77, 47.85], [-3.76, 6.13, 47.37], [0.56, 3.07, 47.34], [-4.02, 10.54, 47.61], [0.88, 7.96, 47.61], [1.6, 4.33, 47.22], [3.02, 6.48, 47.09], [-0.86, 3.38, 46.57], [1.25, 1.78, 46.59], [-3.96, 6.19, 45.74], [-4.98, 9.04, 45.47], [-0.52, 5.91, 45.58], [-6.64, 5.62, 45.73], [-3.39, 3.33, 45.48], [-1.89, 8.8, 45.36], [-4.7, 11.8, 44.37], [1.87, 7.17, 44.36], [0.09, 2.35, 44.17], [1.59, 4.52, 43.97], [2.54, 5.83, 43.68], [-1.81, 8.94, 43.71], [-1.81, 4.3, 43.7], [-6.17, 7.38, 43.7], [-5.24, 4.09, 43.41], [-3.73, 6.22, 43.18], [-3.3, 9.12, 43.05], [-1.14, 7.58, 43.06], [2.63, 5.96, 42.05], [-3.01, 2.62, 41.82], [-7.36, 5.7, 41.82], [-0.25, 5.29, 41.82], [-5.76, 9.19, 41.82], [0.08, 2.36, 41.59], [-2.71, 5.37, 40.59], [-4.87, 6.9, 40.58], [-2.28, 8.26, 40.45], [-5.12, 4.22, 40.23], [-4.2, 5.55, 39.93], [0.17, 2.49, 39.96], [-4.19, 10.19, 39.94], [0.17, 7.1, 39.94], [1.1, 3.81, 39.65], [2.61, 5.94, 39.43], [-1.32, 2.67, 39.29], [-7.88, 7.3, 39.3], [-4.11, 5.67, 38.29], [-5.39, 8.5, 38.06], [-1.02, 5.42, 38.06], [-6.99, 5.01, 38.06], [-3.78, 2.75, 38.06], [-2.3, 8.25, 37.83], [-5.09, 11.26, 36.84], [1.47, 6.62, 36.83], [-0.3, 1.81, 36.7], [1.22, 3.94, 36.47], [2.14, 5.27, 36.17], [-2.2, 8.37, 36.2], [-2.23, 3.72, 36.2], [-6.51, 6.83, 36.27], [-1.24, 9.65, 35.87], [-4.14, 5.69, 35.67], [-3.69, 8.56, 35.52], [-1.56, 7.0, 35.54], [2.22, 5.41, 34.53], [0.85, 8.25, 34.29], [-3.43, 11.38, 34.34], [-0.63, 4.68, 34.42], [-6.08, 8.65, 34.16], [-0.0, 1.77, 34.22], [-3.21, 4.72, 33.06], [-5.2, 6.4, 33.18], [-2.61, 7.76, 32.83], [-1.38, 10.05, 32.49], [-4.66, 5.09, 32.4], [-0.25, 1.86, 32.6], [-4.45, 9.77, 32.43], [-0.44, 6.27, 32.43], [0.52, 3.25, 32.15], [2.03, 5.47, 31.9], [-1.85, 2.07, 32.32], [0.23, 0.45, 31.97], [-4.38, 5.43, 30.77], [-1.6, 4.43, 31.02], [-3.19, 10.81, 30.71]], "relaxed_positions_A": [[-4.37, 6.65, 7.78], [-2.18, 7.9, 6.97], [-2.18, 9.22, 9.29], [-4.36, 10.77, 9.43], [-4.36, 6.19, 11.59], [-2.18, 7.74, 11.55], [-2.18, 9.25, 13.75], [-4.36, 10.79, 13.75], [-4.36, 6.17, 15.93], [-2.18, 7.71, 15.93], [-2.18, 9.25, 18.11], [-4.36, 10.79, 18.11], [-4.36, 6.17, 20.29], [-2.18, 7.71, 20.29], [-2.18, 9.25, 22.47], [-4.36, 10.79, 22.47], [-4.38, 6.13, 24.7], [-2.2, 7.7, 24.65], [-2.15, 9.19, 26.86], [-4.32, 10.78, 26.81], [-4.44, 6.27, 29.26], [-2.19, 7.76, 29.12], [-0.01, 0.49, 7.78], [-6.54, 7.9, 6.97], [-6.54, 9.22, 9.29], [0.0, 4.61, 9.43], [-0.0, 0.02, 11.59], [-6.54, 7.74, 11.55], [-6.54, 9.25, 13.75], [0.0, 4.62, 13.75], [0.0, 0.0, 15.93], [-6.54, 7.71, 15.93], [-6.54, 9.25, 18.11], [0.0, 4.62, 18.11], [-8.72, 6.17, 20.29], [-6.54, 7.71, 20.29], [2.18, 3.08, 22.47], [0.0, 4.62, 22.47], [0.02, 0.02, 24.63], [-6.51, 7.73, 24.65], [-6.48, 9.19, 26.9], [-0.01, 4.5, 26.74], [0.1, 0.67, 28.27], [-6.52, 8.04, 29.29], [-0.01, 6.65, 7.78], [-2.18, 1.73, 6.97], [-2.18, 3.06, 9.29], [-4.36, 4.61, 9.43], [-0.0, 6.19, 11.59], [-2.18, 1.57, 11.55], [-2.18, 3.08, 13.75], [-4.36, 4.62, 13.75], [0.0, 6.17, 15.93], [-2.18, 1.54, 15.93], [-2.18, 3.08, 18.11], [-4.36, 4.62, 18.11], [0.0, 6.17, 20.29], [-2.18, 1.54, 20.29], [-2.18, 3.08, 22.47], [-4.36, 4.62, 22.47], [-0.02, 6.17, 24.62], [2.17, 7.71, 24.62], [-2.3, 3.11, 26.77], [-4.43, 4.7, 26.98], [-0.03, 6.61, 28.27], [-2.22, 1.65, 29.0], [-2.26, 3.59, 48.89], [-5.54, 9.31, 49.05], [0.24, 2.72, 48.91], [-2.17, 5.99, 47.76], [-4.31, 7.51, 48.03], [-1.72, 8.73, 47.95], [-4.54, 4.76, 47.87], [-3.76, 6.12, 47.39], [0.56, 3.06, 47.36], [-4.02, 10.54, 47.62], [0.89, 7.96, 47.63], [1.61, 4.32, 47.24], [3.03, 6.47, 47.11], [-0.86, 3.38, 46.59], [1.25, 1.77, 46.61], [-3.95, 6.18, 45.76], [-4.97, 9.04, 45.49], [-0.51, 5.91, 45.6], [-6.63, 5.61, 45.75], [-3.38, 3.32, 45.5], [-1.89, 8.79, 45.38], [-4.69, 11.79, 44.39], [1.88, 7.17, 44.38], [0.1, 2.34, 44.18], [1.6, 4.51, 43.99], [2.54, 5.82, 43.7], [-1.8, 8.93, 43.73], [-1.81, 4.29, 43.72], [-6.17, 7.38, 43.72], [-5.24, 4.09, 43.43], [-3.72, 6.21, 43.2], [-3.29, 9.11, 43.06], [-1.14, 7.57, 43.07], [2.64, 5.95, 42.07], [-3.0, 2.61, 41.84], [-7.36, 5.69, 41.84], [-0.24, 5.28, 41.84], [-5.75, 9.19, 41.84], [0.09, 2.36, 41.61], [-2.7, 5.37, 40.61], [-4.87, 6.9, 40.6], [-2.27, 8.25, 40.47], [-5.11, 4.22, 40.25], [-4.2, 5.54, 39.94], [0.18, 2.48, 39.98], [-4.19, 10.18, 39.96], [0.17, 7.09, 39.96], [1.1, 3.8, 39.67], [2.62, 5.93, 39.45], [-1.31, 2.66, 39.31], [-7.87, 7.29, 39.32], [-4.1, 5.67, 38.31], [-5.38, 8.49, 38.08], [-1.02, 5.41, 38.08], [-6.98, 5.0, 38.08], [-3.77, 2.74, 38.08], [-2.29, 8.24, 37.85], [-5.08, 11.25, 36.86], [1.47, 6.62, 36.84], [-0.29, 1.81, 36.72], [1.23, 3.94, 36.49], [2.14, 5.26, 36.19], [-2.2, 8.36, 36.22], [-2.23, 3.69, 36.18], [-6.51, 6.82, 36.26], [-1.25, 9.66, 35.88], [-4.14, 5.69, 35.7], [-3.69, 8.55, 35.54], [-1.55, 7.0, 35.55], [2.22, 5.41, 34.55], [0.85, 8.25, 34.33], [-3.44, 11.38, 34.41], [-0.62, 4.67, 34.46], [-6.09, 8.63, 34.19], [0.01, 1.74, 34.22], [-3.2, 4.76, 33.1], [-5.24, 6.38, 33.18], [-2.61, 7.74, 32.91], [-1.32, 10.0, 32.51], [-4.65, 5.07, 32.43], [-0.25, 1.86, 32.61], [-4.41, 9.75, 32.47], [-0.43, 6.26, 32.42], [0.53, 3.24, 32.16], [2.05, 5.48, 31.95], [-1.84, 2.08, 32.34], [0.21, 0.46, 31.93], [-4.38, 5.42, 30.78], [-1.6, 4.41, 31.08], [-3.13, 10.79, 30.8]], "largest_force_eV_per_A": 0.043}, "notes_on_the_results": {"warnings": ["Ba₃SiO₅'s bare levels, and so the dipole, are those of its partly filled plane, and may be far from a real surface's. So may the line-up, where the crystals hardly bond."]}, "run_times": ["structure search with the learned potential PET-MAD and D3 (156 atoms): 411 s on 16 vCPUs (AMD EPYC).", "r²SCAN+rVV10 potentials and edges of a bulk crystal in our DFT code, 2 runs (2 to 18 atoms): 8 to 9 s each on 16 vCPUs (AMD EPYC).", "HSE06 band edges of a bulk crystal in our DFT code, 2 runs (2 to 18 atoms): 15 to 22 s each on 16 vCPUs (AMD EPYC, Intel Xeon).", "r²SCAN+rVV10 relaxation of a slab in our DFT code, 3 runs (66 to 156 atoms): 68 to 1,688 s each on 16 vCPUs (Intel Xeon).", "r²SCAN+rVV10 single point of a slab in our DFT code, 3 runs (66 to 156 atoms): 46 to 860 s each on 16 vCPUs (Intel Xeon)."]}